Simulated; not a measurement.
{"material": "Pnma NdGaO₃(100) on F-43m AlP(110)", "family": "junctions of semiconductors and insulators", "design": {"substrate": "AlP", "film": "NdGaO3", "fit": 1}, "method": "One abrupt interface between two stoichiometric slabs in vacuum, at 0 K, with the film strained to the substrate. Indices are on the axes of each space group's standard setting. Each crystal was relaxed beforehand in r²SCAN+rVV10 in VASP. The learned potential PET-MAD ranked its faces and endings, and with D3 chose the arrangement, and but for magnetic metals and some other magnets set the film's thinning and inner displacements and each slab's far face, which DFT holds as they are. r²SCAN+rVV10 in our DFT code (PAW, 480 eV, dipole correction) relaxed up to 6 Å on each side of the interface, and the same atoms of each slab alone, for up to three pairs of endings. The values are those of the pair with the highest work of separation less the cost of its two cuts, which is the potential's less what the bare slabs gain in DFT. Band edges are those of the unstrained bulk crystals in HSE06, plus any spin–orbit shift from r²SCAN in VASP, lined up by the atoms' potentials in each slab's middle, and followed to the interface along any field there.", "check_against_measurements": {"summary": "The valence offsets were compared with published measurements on 103 pairs, whatever face was measured, and the conduction offsets on 40, many of them derived from measured gaps. They were 0.91 and 0.93 eV off (root mean square). Half of the valence offsets were within 0.38 eV, but 19 missed by over 1 eV, and the worst by 3.9 eV. Sorted afterwards, those with a face that is said to be made neutral by a partly filled plane, or with a warning of a field, did no better than predicting no change, and those with a gap of over 6 eV were about 1.2 eV off. The work and the dipole are unchecked. About a fifth of the library was added after this comparison: most of its magnets, ordered alloys and semimetals, every crystal of over 24 atoms, and those with Pr, Nd or a noble gas.", "properties": {"valence offset": {"bar": "missed, with a mean error in a change of 0.92 eV, against a bar of 0.35 and 1.76 for predicting no change", "least_change_taken_as_resolved": "0.95 eV"}, "conduction offset": {"bar": "missed, with a mean error in a change of 0.70 eV, against a bar of 0.35 and 1.42 for predicting no change", "least_change_taken_as_resolved": "0.95 eV"}}}, "known_limit": "Our DFT code often warns that a k-mesh, which is shifted off Γ, lacks the crystal's symmetry. For 107 bulk crystals with that warning, the HSE06 gaps were within 0.1 eV of VASP's. Its effect on the slabs is untested.", "warnings": ["The 4f electrons of Nd are held in the core, as for a trivalent atom, by pslibrary's PAW files with an added f projector that was set by agreement with VASP.", "In real NdGaO₃, 4f levels can lie inside this gap, which may then be narrower by half an eV or more, and neither code has them.", "Nothing tests how far the two crystals would react in time, or whether this interface could be grown. Other faces, endings or oxygen contents can give very different values."], "substrate": {"formula": "AlP", "space_group": "F-43m", "lattice_lengths_A": [5.464, 5.464, 5.464], "face": "(110)", "cells_in_the_ending": 1, "outer_planes_before_relaxing": "AlP, AlP at 1.9 Å", "on_the_relaxed_bare_face": "each element's outermost atom lies at a depth of 0.0 Å for P and 0.6 Å for Al", "hse06_gap_eV": 2.27, "r2scan_rvv10_gap_without_spin_orbit_coupling_eV": 1.86, "spin_orbit_coupling_included": false, "bare_ionisation_energy_eV": 6.29, "bare_electron_affinity_eV": 4.02}, "film": {"formula": "NdGaO3", "space_group": "Pnma", "lattice_lengths_A": [5.503, 7.708, 5.423], "face": "(100)", "cells_in_the_ending": 1, "outer_planes_before_relaxing": "O₂, NdGa₂O at 1.1 Å, NdO at 1.3 Å, O₂ at 2.3 Å", "on_the_relaxed_bare_face": "each element's outermost atom lies at a depth of 0.0 Å for O, 0.8 Å for Nd and 1.0 Å for Ga", "note": "The lattice lengths are the unstrained crystal's, and the bare levels the strained film's.", "hse06_gap_eV": 5.67, "r2scan_rvv10_gap_without_spin_orbit_coupling_eV": 4.63, "spin_orbit_coupling_included": true, "bare_ionisation_energy_eV": 7.81, "bare_electron_affinity_eV": 2.13}, "fit": "1 cell of NdGaO₃(100) on 2 of AlP(110), with [001] along [001], in 42.2 Å² and 110 atoms; the film is strained by +0.8% and +0.2% in the plane and −0.8% along its normal", "values": {"valence_offset_eV": -3.31, "conduction_offset_eV": 0.1, "work_of_separation_J_per_m2": 2.1, "shortest_distance_across_A": 1.82, "interface_dipole_eV": -1.79, "alignment": "between types I and II, as the two conduction edges are nearly level"}, "standard_errors": {}, "definitions": {"valence_offset_eV": "The film's valence edge less the substrate's.", "conduction_offset_eV": "The film's conduction edge less the substrate's.", "work_of_separation_J_per_m2": "The energy to part the interface into two relaxed slabs, with the film still strained.", "shortest_distance_across_A": "The shortest distance between an atom of the substrate and one of the film.", "interface_dipole_eV": "How far joining raises the film's levels against the substrate's, from where a common vacuum level puts them."}, "search": ["the learned potential PET-MAD, with D3's dispersion, relaxed 32 placings of 2 pairs of endings, and has a work of separation of 2.03 J/m² for this one", "AlP ends, before relaxing and in one cell of its face, in AlP, AlP at 1.9 Å", "NdGaO₃ ends, before relaxing and in one cell of its face, in O₂, NdGa₂O at 1.1 Å, NdO at 1.3 Å, O₂ at 2.3 Å", "the potential has no spin, and was given La in place of Nd"], "other_endings": ["in the same DFT with NdGaO₃ ending in O, O at 0.4 Å, NdGa₂O at 1.5 Å, NdO at 1.8 Å (the cut goes through a plane of O₂, and leaves it partly filled, with O), which ranks 0.12 J/m² behind: valence offset −3.04 eV, conduction offset +0.37 eV, dipole −1.57 eV and work of separation 2.06 J/m², with a bare ionisation energy of 7.75 eV for NdGaO₃ and O–Al nearest across (its joined cell's furthest atom, of O, moved 2.78 Å; less sure, for a rearranged joined cell and a rearranged bare slab)"], "bonding": "shortest distance across 1.82 Å (O–Al, the film's atom first); contacts within 1.17 times their covalent radii and 0.7 Å of both atoms' shortest: O–Al 4.7 per nm² at 1.82 Å, Nd–P 4.7 per nm² at 2.96–3.12 Å", "structure": {"cell_A": [[0.0, 5.464, 0.0], [-7.727, 0.0, 0.0], [0.0, 0.0, 51.2]], "symbols": "Al P Al P Al P Al P Al P Al P Al P Al P Al P Al P Al P Al P Al P Al P Al P Al P Al P Al P Al P Al P O O Nd O Ga Ga O Nd O O O O Nd O Ga Ga O Nd O O O O Nd O Ga Ga O Nd O O O O Nd O Ga Ga O Nd O O O O Nd O Ga Ga O Nd O O O O Nd O Ga Ga O Nd O O O O Nd O Ga Ga O Nd O O", "substrate_atoms": 40, "positions_from_the_learned_potential_A": [[-1.94, 2.33, 7.34], [-3.87, 1.22, 6.73], [-3.86, 0.0, 8.76], [-1.93, 4.1, 8.85], [-1.93, 2.72, 10.79], [-3.86, 1.34, 10.75], [-3.86, 0.0, 12.7], [-1.93, 4.1, 12.7], [-1.93, 2.73, 14.63], [-3.86, 1.37, 14.63], [-3.86, 0.0, 16.56], [-1.93, 4.1, 16.56], [-1.93, 2.73, 18.49], [-3.86, 1.37, 18.49], [-3.87, 5.46, 20.42], [-1.93, 4.1, 20.41], [-1.93, 2.74, 22.35], [-3.86, 1.37, 22.33], [-3.79, 5.4, 24.2], [-1.93, 3.96, 24.31], [-5.8, 2.33, 7.34], [-0.0, 1.22, 6.73], [-0.0, 0.0, 8.76], [-5.8, 4.1, 8.85], [-5.79, 2.72, 10.79], [-7.73, 1.34, 10.75], [0.0, 0.0, 12.7], [-5.8, 4.1, 12.7], [-5.8, 2.73, 14.63], [0.0, 1.37, 14.63], [0.0, 0.0, 16.56], [-5.8, 4.1, 16.56], [-5.8, 2.73, 18.49], [0.0, 1.37, 18.49], [-7.72, 5.46, 20.42], [-5.79, 4.09, 20.42], [-5.79, 2.75, 22.39], [-7.72, 1.38, 22.33], [-0.06, 5.41, 24.2], [-5.79, 4.09, 24.32], [-3.94, 3.35, 44.47], [-7.63, 3.35, 44.46], [-1.92, 2.47, 43.66], [-5.78, 5.46, 43.62], [-7.63, 4.93, 43.42], [-3.93, 4.93, 43.42], [-1.92, 4.92, 43.47], [-5.78, 2.39, 43.38], [-3.63, 1.14, 42.37], [-0.21, 1.14, 42.36], [-4.1, 3.92, 41.8], [-7.46, 3.92, 41.8], [-1.91, 5.17, 40.94], [-5.79, 2.0, 40.75], [-7.69, 2.34, 40.72], [-3.87, 2.33, 40.72], [-1.92, 2.67, 40.74], [-5.78, 5.06, 40.5], [-3.56, 0.79, 39.54], [-0.26, 0.81, 39.52], [-4.12, 3.48, 39.09], [-7.46, 3.54, 39.09], [-1.92, 2.31, 38.16], [-5.74, 5.43, 38.03], [-7.71, 5.08, 37.95], [-3.85, 5.08, 37.95], [-1.96, 4.73, 37.86], [-5.78, 2.38, 37.74], [-3.57, 1.21, 36.8], [-0.23, 1.15, 36.8], [-4.1, 3.88, 36.36], [-7.43, 3.94, 36.37], [-1.91, 5.11, 35.43], [-5.82, 1.99, 35.3], [-7.71, 2.35, 35.22], [-3.85, 2.35, 35.22], [-1.88, 2.69, 35.13], [-5.78, 5.04, 35.01], [-3.6, 0.81, 34.07], [-0.26, 0.75, 34.07], [-4.12, 3.48, 33.63], [-7.46, 3.54, 33.63], [-1.92, 2.31, 32.7], [-5.74, 5.43, 32.57], [-7.71, 5.08, 32.49], [-3.85, 5.08, 32.49], [-1.96, 4.73, 32.4], [-5.78, 2.38, 32.28], [-3.57, 1.21, 31.34], [-0.23, 1.15, 31.34], [-4.09, 3.92, 30.85], [-7.49, 3.89, 30.87], [-1.92, 5.11, 29.92], [-5.78, 2.06, 29.78], [-0.0, 2.34, 29.7], [-3.83, 2.35, 29.71], [-1.91, 2.66, 29.6], [-5.79, 5.1, 29.64], [-3.66, 0.75, 28.62], [-0.19, 0.75, 28.62], [-4.07, 3.33, 27.9], [-7.48, 3.33, 27.91], [-1.92, 2.27, 27.01], [-5.78, 5.31, 27.24], [-0.03, 5.05, 27.12], [-3.81, 5.05, 27.13], [-1.92, 4.69, 27.3], [-5.78, 2.15, 26.68], [-3.72, 0.9, 25.75], [-0.12, 0.9, 25.75]], "relaxed_positions_A": [[-1.94, 2.33, 7.34], [-3.87, 1.22, 6.73], [-3.86, 0.0, 8.76], [-1.93, 4.1, 8.85], [-1.93, 2.72, 10.79], [-3.86, 1.34, 10.75], [-3.86, 0.0, 12.7], [-1.93, 4.1, 12.7], [-1.93, 2.73, 14.63], [-3.86, 1.37, 14.63], [-3.86, 0.0, 16.56], [-1.93, 4.1, 16.56], [-1.93, 2.73, 18.49], [-3.86, 1.37, 18.49], [-3.87, 5.46, 20.43], [-1.93, 4.1, 20.43], [-1.93, 2.74, 22.37], [-3.86, 1.37, 22.36], [-3.77, 5.42, 24.24], [-1.93, 3.93, 24.38], [-5.8, 2.33, 7.34], [-0.0, 1.22, 6.73], [-0.0, 0.0, 8.76], [-5.8, 4.1, 8.85], [-5.79, 2.72, 10.79], [-7.73, 1.34, 10.75], [0.0, 0.0, 12.7], [-5.8, 4.1, 12.7], [-5.8, 2.73, 14.63], [0.0, 1.37, 14.63], [0.0, 0.0, 16.56], [-5.8, 4.1, 16.56], [-5.8, 2.73, 18.49], [0.0, 1.37, 18.49], [-7.72, 5.46, 20.42], [-5.79, 4.09, 20.43], [-5.79, 2.76, 22.4], [-7.72, 1.37, 22.36], [-0.08, 5.42, 24.24], [-5.79, 4.1, 24.35], [-3.94, 3.38, 44.39], [-7.63, 3.38, 44.38], [-1.92, 2.5, 43.58], [-5.79, 5.49, 43.55], [-7.64, 4.95, 43.34], [-3.93, 4.95, 43.34], [-1.92, 4.95, 43.39], [-5.79, 2.41, 43.3], [-3.64, 1.16, 42.29], [-0.21, 1.16, 42.29], [-4.1, 3.95, 41.72], [-7.46, 3.95, 41.72], [-1.92, 5.19, 40.86], [-5.79, 2.02, 40.67], [-7.7, 2.36, 40.64], [-3.88, 2.35, 40.64], [-1.92, 2.69, 40.66], [-5.78, 5.08, 40.42], [-3.57, 0.81, 39.46], [-0.26, 0.83, 39.44], [-4.13, 3.5, 39.01], [-7.47, 3.56, 39.01], [-1.93, 2.33, 38.08], [-5.74, 5.45, 37.96], [-7.72, 5.1, 37.87], [-3.85, 5.1, 37.87], [-1.96, 4.75, 37.78], [-5.78, 2.4, 37.66], [-3.58, 1.23, 36.72], [-0.24, 1.17, 36.72], [-4.1, 3.9, 36.28], [-7.44, 3.96, 36.29], [-1.92, 5.14, 35.35], [-5.83, 2.02, 35.22], [-7.72, 2.37, 35.14], [-3.85, 2.37, 35.14], [-1.88, 2.72, 35.05], [-5.79, 5.06, 34.93], [-3.61, 0.83, 33.99], [-0.27, 0.77, 33.99], [-4.13, 3.5, 33.55], [-7.47, 3.56, 33.55], [-1.93, 2.33, 32.62], [-5.74, 5.45, 32.5], [-7.72, 5.1, 32.41], [-3.85, 5.1, 32.41], [-1.96, 4.75, 32.32], [-5.78, 2.4, 32.2], [-3.58, 1.23, 31.26], [-0.24, 1.17, 31.26], [-4.14, 3.94, 30.78], [-7.44, 3.92, 30.8], [-1.93, 5.14, 29.9], [-5.79, 2.03, 29.79], [0.0, 2.37, 29.64], [-3.84, 2.38, 29.64], [-1.92, 2.74, 29.59], [-5.8, 5.16, 29.6], [-3.61, 0.74, 28.63], [-0.24, 0.75, 28.63], [-4.12, 3.29, 27.84], [-7.45, 3.3, 27.84], [-1.92, 2.28, 27.02], [-5.79, 5.37, 27.28], [-0.04, 5.05, 27.14], [-3.81, 5.05, 27.14], [-1.92, 4.65, 27.34], [-5.79, 2.16, 26.59], [-3.71, 0.92, 25.79], [-0.14, 0.92, 25.78]], "largest_force_eV_per_A": 0.065}, "notes_on_the_results": {"warnings": ["In the slab of NdGaO₃, the elements' potentials have shifted from the bulk's by amounts that differ by 0.37 eV, and their mean places its edges."]}, "run_times": ["structure search with the learned potential PET-MAD and D3 (110 atoms): 368 s on 16 vCPUs (AMD EPYC).", "r²SCAN+rVV10 potentials and edges of a bulk crystal in our DFT code, 2 runs (2 to 20 atoms): 6 to 12 s each on 16 vCPUs (AMD EPYC).", "HSE06 band edges of a bulk crystal in our DFT code (2 atoms): 4 s on 16 vCPUs (AMD EPYC).", "HSE06 band edges of a bulk crystal in our DFT code (20 atoms): 39 s on 60 vCPUs (Intel Xeon).", "r²SCAN+rVV10 relaxation of a slab in our DFT code, 5 runs (40 to 110 atoms): 19 to 356 s each on 16 vCPUs (AMD EPYC, Intel Xeon).", "r²SCAN+rVV10 single point of a slab in our DFT code, 5 runs (40 to 110 atoms): 22 to 136 s each on 16 vCPUs (Intel Xeon)."]}